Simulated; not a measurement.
{"property": "nucleation of a metal on a surface: a small cluster, flat against heaped", "metal": "Nb", "atoms": 5, "substrate": "Ag(111)", "series": ["Nb clusters on Ag(111), by the number of atoms", "Clusters of 5 atoms on Ag(111), by the metal", "Clusters of 5 Nb atoms, by the substrate"], "slab": "The slab was cut from the bulk crystal, and its lowest 32 atoms are held. Its cell has 64 atoms.", "method": "Plane-wave PAW DFT, with a dipole correction, a 3×3 k-mesh and 0.15 eV of Gaussian smearing, from which the energies are extrapolated to none. r²SCAN+rVV10 (cutoff 450 eV) chose the structures. RPBE (420 eV) and PBEsol (420 eV) relaxed those again wherever they give a value, with no wider search. Each of these has its own lattice constant. In the DFT code each final energy had a search for lower electronic states with collinear spins, which doesn't try every magnetic order. There is no spin–orbit, zero-point or thermal term, and no vibrations were calculated. The free atom is in each method's lowest state, which needn't be the real atom's.", "search": "The learned potentials PET-MAD-S v1.6.0 and PET-OMat-S v1.0.0 (with D3) relaxed 200 random, grown and altered starts, and any that split or came within 4.3 Å of its periodic image was dropped. r²SCAN+rVV10 at 450 eV on a 2×2 k-mesh shifted off Γ began to relax 10 of their low structures, and went on with 4, of which 3 had the full settings. A potential also chose some of the relaxations' steps, but every structure here ends on DFT's own forces (at most 0.06 eV/Å, or 0.08 in the other relaxed methods).", "definitions": "A cluster is heaped if an atom sits on top of others, or stands over 1.2 Å above one and clearly further from the slab, so an upright one counts. Any other is called flat, and can be tilted, puckered or even three-dimensional. Either may be a saddle. One under which a bond of the slab has parted counts apart, as reacted. Reactions, alloying and defects weren't searched for. But for their difference, the energies are of the lower of flat and heaped, and a positive binding is a gain.", "known_errors": "This method missed our own marks against measurements. In r²SCAN+rVV10, dimers' binding on metals had a median error of 47% (0.09 eV; always guessing the measured median gives 34%), too strong in 6 of 14, with the right sign in 10 of 11 changes over 0.1 eV. Lone atoms' binding, nearly all on metals, had a median error of 26% (0.53 eV; always guessing the measured median gives 15%), too strong in 21 of 26, with the right sign in 48 of 62 changes over 0.1 eV. Whether the flat cluster of six is the lower gave the observed wetting in 50 of 59 pairs, and wrongly said 'wets' in 9 and 'does not wet' in 0, while guessing that metals alone are wetted gets 50. No nitride, silica or passivated face was among these. A search of twice the effort from another seed, on 25 random pairs of this sort, ended over 0.1 eV lower for 8 of 129 structures and as much higher for 1 (by at most 1.2 eV, or 11% of that one's binding against free atoms). It found 6 forms that the first hadn't, and missed 3. With a denser mesh (and a metal one layer thicker) or a wider sheet, the binding per atom of 12 clusters of four against free atoms moved by at most 0.09 eV (2%). Heaped less flat moved by at most 0.11 eV (10% of its mean size), but for one case whose new search missed the lowest heap, by 2.0 eV.", "doubts": ["Some of these results are doubtful; see the notes after them."], "energies_eV": {"heaped less flat, for the whole cluster (positive if flat is lower)": {"r²SCAN+rVV10": -0.07, "RPBE": -0.36, "PBEsol": 0.02}, "binding per atom, against lone adatoms": {"r²SCAN+rVV10": 2.2, "RPBE": 2.39, "PBEsol": 2.63}, "binding of the last atom, against a lone adatom": {"r²SCAN+rVV10": 2.52, "RPBE": 2.89, "PBEsol": 2.87}, "energy per atom over the bulk metal": {"r²SCAN+rVV10": 2.0, "RPBE": 1.85, "PBEsol": 1.98}, "binding per atom, against free atoms": {"r²SCAN+rVV10": 4.76, "RPBE": 4.54, "PBEsol": 5.72}, "binding against two clusters, of 3 and 2 atoms": {"r²SCAN+rVV10": 2.7, "RPBE": 2.78, "PBEsol": 2.66}}, "agreement_on_the_sign": {"heaped less flat, for the whole cluster (positive if flat is lower)": "too close to tell, as a value is within 0.05 eV of zero", "binding per atom, against lone adatoms": "all 3 methods agree"}, "structures_in_r²SCAN+rVV10": {"surface_cell_ang": [[11.53, 0.0], [5.77, 9.99]], "flat": {"shape": "planar", "raised_atoms": 0, "distances_between_neighbours_ang": [2.27, 2.27, 2.46, 2.46, 2.6, 2.79, 2.79], "each_atom's_nearest_in_the_slab_ang": ["Ag 2.86, Ag 2.99, Ag 3.01", "Ag 2.86, Ag 2.99, Ag 3.01", "Ag 3.02, Ag 3.02, Ag 3.05", "Ag 2.75, Ag 2.78, Ag 3.09", "Ag 2.74, Ag 2.78, Ag 3.09"], "heights_over_the_clean_slab's_highest_atom_but_H_ang": [2.39, 2.39, 2.48, 2.22, 2.22], "largest_move_of_a_slab_atom_but_H_ang": 0.13, "bader_charge_e": 1.57, "atoms'_Hirshfeld_moments_muB": [0.0, 0.0, 0.0, 0.0, 0.0], "moment_of_the_cell_muB": 0.0, "work_function_eV": 3.51, "binding_within_the_cluster_lifted_off_and_frozen_eV": 14.83, "binding_of_that_frozen_cluster_to_the_slab_eV": 8.9, "distance_to_its_periodic_image_ang": 6.7, "atoms_from_its_middle_ang": ["Nb -1.76 0.48 0.05", "Nb -0.46 -1.77 0.05", "Nb 1.02 0.59 0.14", "Nb 1.80 -1.73 -0.12", "Nb -0.60 2.43 -0.12"], "nearest_slab_atoms_ang": ["Ag -2.09 2.18 -2.41", "Ag 0.84 -2.90 -2.41", "Ag 1.00 2.24 -2.38", "Ag 2.44 -0.25 -2.38", "Ag -0.45 -0.26 -2.39", "Ag -2.02 -2.79 -2.29", "Ag -3.42 -0.35 -2.29", "Ag -0.56 4.65 -2.27", "Ag 3.75 -2.81 -2.27"]}, "heaped": {"shape": "three-dimensional", "raised_atoms": 1, "distances_between_neighbours_ang": [2.51, 2.51, 2.51, 2.51, 2.52, 2.52, 2.76, 2.78, 2.99], "each_atom's_nearest_in_the_slab_ang": ["Ag 2.84, Ag 2.84, Ag 3.14", "Ag 2.84, Ag 2.84, Ag 3.15", "Ag 4.42", "Ag 2.84, Ag 2.85", "Ag 2.89, Ag 2.90, Ag 3.03"], "heights_over_the_clean_slab's_highest_atom_but_H_ang": [2.31, 2.31, 4.33, 2.42, 2.44], "largest_move_of_a_slab_atom_but_H_ang": 0.12, "bader_charge_e": 1.41, "atoms'_Hirshfeld_moments_muB": [0.2, -0.2, 0.0, 0.2, -0.3], "moment_of_the_cell_muB": 0.0, "work_function_eV": 3.38, "binding_within_the_cluster_lifted_off_and_frozen_eV": 16.39, "binding_of_that_frozen_cluster_to_the_slab_eV": 7.4, "distance_to_its_periodic_image_ang": 8.3, "atoms_from_its_middle_ang": ["Nb 1.50 0.00 -0.45", "Nb -1.50 -0.01 -0.45", "Nb 0.00 0.02 1.56", "Nb -0.01 2.02 -0.34", "Nb 0.01 -2.02 -0.32"], "nearest_slab_atoms_ang": ["Ag 0.00 -0.34 -2.84", "Ag -1.51 2.15 -2.75", "Ag -2.96 -0.38 -2.86", "Ag 2.96 -0.38 -2.86", "Ag 1.51 2.15 -2.74", "Ag 1.48 -2.83 -2.68", "Ag -1.48 -2.83 -2.68"]}}, "lone_adatom": {"binding_against_the_free_atom_eV": {"r²SCAN+rVV10": 2.56, "RPBE": 2.15, "PBEsol": 3.09}, "in_r²SCAN+rVV10": {"each_atom's_nearest_in_the_slab_ang": ["Ag 2.78, Ag 2.78, Ag 2.78"], "heights_over_the_clean_slab's_highest_atom_but_H_ang": [2.13], "largest_move_of_a_slab_atom_but_H_ang": 0.08, "bader_charge_e": 0.55, "atoms'_Hirshfeld_moments_muB": [3.5], "moment_of_the_cell_muB": 4.3, "work_function_eV": 3.85}}, "free_atom's_unpaired_electrons": {"r²SCAN+rVV10": 5.0, "RPBE": 5.0, "PBEsol": 5.0}, "bulk_metal_cohesive_energy_eV": {"r²SCAN+rVV10": 6.76, "RPBE": 6.39, "PBEsol": 7.7}, "clean_slab_in_r²SCAN+rVV10": {"work_function_eV": 4.53}, "other_runs": "Those of the lone adatom, the clean slab and the other references are in this pair's record of two atoms, and each smaller cluster's in its own.", "notes_on_the_results": {"doubts": ["The program questioned the state or energy of the free atom in PBEsol (fractionally_occupied_shell)."]}, "run_times": ["search for a cluster's structures on the learned potential PET-MAD-S v1.6.0 (69 atoms): 472 s on 8 vCPUs (AMD EPYC).", "search for a cluster's structures on the learned potential PET-OMat-S v1.0.0 (69 atoms): 261 s on 8 vCPUs (AMD EPYC).", "r²SCAN+rVV10 points of a first look at a cluster (first steps chosen on PET-MAD-S v1.6.0, corrected to them), in the DFT code, 5 runs (69 atoms): 19 to 20 s each on one H100.", "r²SCAN+rVV10 points of a first look at a cluster (first steps chosen on PET-OMat-S v1.0.0, corrected to them), in the DFT code, 5 runs (69 atoms): 16 to 17 s each on one H100.", "r²SCAN+rVV10 points that relax a cluster (first steps chosen on PET-MAD-S v1.6.0, corrected to them), in the DFT code (69 atoms): 22 s on one H100.", "r²SCAN+rVV10 points that relax a cluster, with the search for lower states (first steps chosen on PET-MAD-S v1.6.0, corrected to them), in the DFT code, 3 runs (69 atoms): 52 to 151 s each on one H100.", "RPBE points that relax a cluster, with the search for lower states (first steps chosen on PET-MAD-S v1.6.0, corrected to them), in the DFT code, 2 runs (69 atoms): 35 to 43 s each on one H100.", "PBEsol points that relax a cluster, with the search for lower states (first steps chosen on PET-MAD-S v1.6.0, corrected to them), in the DFT code, 2 runs (69 atoms): 31 to 37 s each on one H100.", "r²SCAN+rVV10 single points of a cluster lifted off its slab, with the search for lower states, in the DFT code, 2 runs (5 atoms): 15 to 17 s each on one H100."]}